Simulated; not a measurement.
{"property": "energy of slip along a plane", "host": "Ru", "host_structure": "hcp", "slip": "slip by 1/3[1 -1 0 0] on (0 0 0 1)", "series": ["The slip by 1/3[1 -1 0 0] on (0 0 0 1) in hcp crystals", "Slip in hcp Ru"], "definition": "It's the generalised stacking-fault energy: the excess over the perfect crystal, for each unit of area, as the crystal above a plane slips on that below. Its highest value is the unstable fault energy, and isn't a dislocation's Peierls barrier. On the straight path the atoms and the cell relax only along the normal. No atom relaxes along the vector, and the plane keeps its smallest cell, so a lower route may exist.", "method": "r²SCAN, with plane waves and PAW, in a leaning periodic cell of 10 atoms with no vacuum, and one slip plane in its 21 Å. The learned potential PET-MAD mapped 77 shifts, up to 0.6 Å to either side of the straight path. It found no route over 4% lower, and r²SCAN's top fell by under 2% when it was shaken and freed sideways. The plane waves faded out smoothly about a cutoff of 450 eV, with Gaussian smearing of 0.2 eV, and energies are taken to zero width. It was relaxed on 17×17×2 k-points, and its energy is on 32×32×4. The DFT code's search for lower electronic states ran on each final structure, and included magnetic ones. PBEsol, RPBE and LDA repeated the highest points and the end as single points on r²SCAN's structures, at 360, 360 and 360 eV. The structures were scaled by 0.996 for PBEsol, 1.011 for RPBE and 0.990 for LDA, which brings the pure host to that functional's own volume. There is no spin–orbit coupling, and no vibration or temperature. Neighbours are listed out to 3.22 Å, or to 1.22 times the nearest one's distance if that is more.", "known_errors": "The energy of slip hasn't been checked against measurements. Cells half as long again moved six curves' tops by 0.3% on average. A search on a wider grid, with about four times the points, found no lower unbroken path for any of 20 curves drawn at random.", "geometry_r2SCAN": {"vector_in_the_printed_cells_ang": [0.0, 1.561, 0.0], "its_length_ang": 1.561, "gap_between_the_atomic_planes_ang": 2.131}, "straight_path": {"highest_energy_mJ_per_m2": {"r2SCAN": 1026, "PBEsol": 1048, "RPBE": 916, "LDA": 1086}, "agreement": "The methods agree on the sign. They span 170, or 17% of their mean size.", "its_share_of_the_vector": 0.56, "steepest_slope_r2SCAN_GPa": 19.09, "curve_r2SCAN": {"share_of_the_vector": [0.1, 0.2, 0.3, 0.4, 0.5, 0.56, 0.6, 0.7, 0.8, 0.9, 1.0], "energy_mJ_per_m2": [103, 354, 645, 879, 1005, 1026, 1019, 945, 827, 719, 675], "restoring_stress_GPa": [12.31, 18.41, 17.36, 11.56, 4.22, 0.1, -2.31, -6.7, -7.92, -5.43, 0.0], "expansion_along_the_normal_ang": [0.01, 0.03, 0.06, 0.09, 0.11, 0.12, 0.12, 0.11, 0.1, 0.09, 0.08], "shortest_distance_across_the_plane_ang": ["Ru–Ru 2.61", "Ru–Ru 2.61", "Ru–Ru 2.63", "Ru–Ru 2.65", "Ru–Ru 2.67", "Ru–Ru 2.67", "Ru–Ru 2.68", "Ru–Ru 2.68", "Ru–Ru 2.68", "Ru–Ru 2.69", "Ru–Ru 2.72"]}, "at_the_highest_point_r2SCAN": {"on_the_coarser_mesh_mJ_per_m2": 1015, "nearest_inequivalent_atoms": [{"element": "Ru", "height_ang": -5.37, "neighbours_ang": "3 Ru at 2.633, 3 Ru at 2.654, 6 Ru at 2.704", "bader_charge_e": 0.0}, {"element": "Ru", "height_ang": -3.25, "neighbours_ang": "3 Ru at 2.618, 3 Ru at 2.633, 6 Ru at 2.704", "bader_charge_e": 0.02}, {"element": "Ru", "height_ang": -1.15, "neighbours_ang": "3 Ru at 2.618, 2 Ru at 2.673, 6 Ru at 2.704, 1 Ru at 3.219", "bader_charge_e": -0.02}], "cell_ang": [[2.704, 0.0, 0.0], [1.352, 2.342, 0.0], [0.0, 0.874, 21.427]], "atoms_ang": ["Ru 1.352 0.781 0.995", "Ru 2.704 1.561 3.140", "Ru 1.352 0.781 5.260", "Ru 2.704 1.561 7.362", "Ru 1.352 1.655 9.666", "Ru 2.704 2.436 11.767", "Ru 1.352 1.655 13.887", "Ru 2.704 2.436 16.033", "Ru 1.352 1.655 18.165", "Ru 2.704 2.436 20.289"]}}, "energy_at_the_straight_path's_end_mJ_per_m2": {"r2SCAN": 675, "PBEsol": 664, "RPBE": 593, "LDA": 687}, "perfect_crystal_r2SCAN": {"space_group": "P6_3/mmc (194)", "unstrained_cell_to_which_the_indices_refer": {"a_ang": 2.704, "b_ang": 2.704, "c_ang": 4.263, "alpha": 90.0, "beta": 90.0, "gamma": 120.0}, "bulk_modulus_at_fixed_shape_and_sites_GPa": 338, "atoms": [{"element": "Ru", "neighbours_ang": "6 Ru at 2.642, 6 Ru at 2.704", "bader_charge_e": 0.0}]}, "run_times": ["r²SCAN relaxation of the perfect crystal, in the DFT code (2 atoms): 19 s on 8 vCPUs (AMD EPYC).", "a search of paths of slip on the learned potential PET-MAD (6 atoms): 23 s on 16 vCPUs (AMD EPYC).", "r²SCAN single points of the perfect crystal, in the DFT code (10 atoms): 38 s on 8 vCPUs (AMD EPYC).", "r²SCAN relaxations and single points along a slip, in the DFT code, 3 runs (10 atoms): 110 to 1,107 s each on 16 vCPUs (AMD EPYC).", "PBEsol search for the perfect crystal's volume, in the DFT code (2 atoms): 7 s on 8 vCPUs (AMD EPYC).", "PBEsol single points on r²SCAN's structures, in the DFT code (10 atoms): 77 s on 16 vCPUs (AMD EPYC).", "RPBE search for the perfect crystal's volume, in the DFT code (2 atoms): 9 s on 8 vCPUs (AMD EPYC).", "RPBE single points on r²SCAN's structures, in the DFT code (10 atoms): 85 s on 16 vCPUs (AMD EPYC).", "LDA search for the perfect crystal's volume, in the DFT code (2 atoms): 7 s on 8 vCPUs (AMD EPYC).", "LDA single points on r²SCAN's structures, in the DFT code (10 atoms): 70 s on 16 vCPUs (AMD EPYC)."]}